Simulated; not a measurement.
{"formula": "Ra2Si5N8", "space_group": "Pmn2_1", "property": "orbital make-up of the electronic states", "method": {"name": "r²SCAN, with Löwdin's projections of the states", "program": "our DFT code", "known_error": "In our tests on 61 crystals, our DFT code and VASP agreed within 0.05 eV on a centre and 1 point on a share nine times in ten, but another choice of orbitals often changes a share by 10 to 60% of itself, and typically moves a centre by 0.1 eV, or by 0.3 for an early metal's d and 0.7 for a metal's p."}, "notes": ["Our DFT code projects the states on free atoms' orbitals, made orthogonal by Löwdin's method, and our own script averages over energy, so counts and shares are approximate.", "A shell's centre is the mean energy of the middle 80% of its filled states, over all its element's atoms, and its marks are the means around their 10% and 90% points. Its count includes its share of the bonds, so a formally empty shell has one too.", "What a shell has below the lowest energy that is counted, as in the 2s bands of N, O and F, is left out, so its count can be short.", "Energies are from the valence-band top, and states are counted down to −12 eV. A shell may have gaps between its marks, so its centre is a mean and needn't be a level. Weight in a distant band can pull a mark far out, and the centre too.", "The shares of the highest filled and the lowest empty state are means over any states that are degenerate with them. Those within 0.3 eV can differ, since a flatter band nearby can outweigh that state.", "The rest of the states lies in shells that aren't named, such as most elements' outer s, or in no orbital, as between the atoms. Most metals' empty p shells aren't projected on, so their neighbours' counts and shares take in part of that weight.", "The empty d shell of Ra is projected on for the shares, and not for the counts.", "The d shell of Ra is wide enough to take in part of the neighbours' states, so its weight in the filled states can be too high.", "The values leave out spin–orbit coupling.", "The remaining notes are on the crystal's structure and ground state.", "Nearly all the compounds of Ra from which the hull is built are copies of like elements' compounds, so a missing competing phase is likelier than usual.", "The gap in r²SCAN is typically 20 to 30% too narrow, by our tests."], "values": {"filled_shells": {"Si 3p": {"electrons_per_atom": 1.2, "centre_eV": -5.09, "lower_mark_eV": -8.2, "upper_mark_eV": -2.3}, "N 2p": {"electrons_per_atom": 4.6, "centre_eV": -3.31, "lower_mark_eV": -7.6, "upper_mark_eV": -0.6}}, "shares_within_0.3_eV_of_the_valence_band_top_percent": {"N 2p": 89, "Ra 6d": 4, "Si 3p": 2, "the rest": 5}, "shares_within_0.3_eV_of_the_conduction_band_bottom_percent": {"Ra 6d": 71, "Si 3p": 8, "N 2p": 7, "the rest": 13}, "shares_of_the_highest_filled_state_percent": {"N 2p": 90, "Ra 6d": 4, "Si 3p": 2, "the rest": 4}, "shares_of_the_lowest_empty_state_percent": {"Ra 6d": 79, "N 2p": 8, "Si 3p": 5, "the rest": 8}}, "structure": {"cell": {"a": 5.835, "b": 7.031, "c": 9.448}, "sites": [["Ra", "2a", 0, 0.1208, 0], ["Ra", "2a", 0, 0.1483, 0.3683], ["Si", "2a", 0, 0.5806, 0.9057], ["Si", "2a", 0, 0.6007, 0.4719], ["Si", "2a", 0, 0.9482, 0.6892], ["Si", "4b", 0.2501, 0.3372, 0.6886], ["N", "2a", 0, 0.4272, 0.6049], ["N", "2a", 0, 0.5853, 0.096], ["N", "2a", 0, 0.7983, 0.8343], ["N", "2a", 0, 0.8227, 0.5335], ["N", "4b", 0.234, 0.0978, 0.6971], ["N", "4b", 0.2459, 0.5535, 0.361]], "relaxed_in": "r²SCAN", "starting_structure": "a guess, made by putting other elements into another crystal's structure, with its cell estimated from like compounds, by learned potentials and a fit to DFT's volumes"}, "ground_state": {"method": "r²SCAN", "program": "our DFT code", "energy_above_hull_meV_per_atom": 13, "magnetic_order": "none"}, "run_times": {"this_property": ["Our DFT code, r²SCAN single point with density of states, 2 runs (30 atoms, 60 k-points, 480-point k-mesh for the density of states): 2.8 to 2.9 min each on 16 vCPUs (Intel Xeon).", "Of these, the runs added for the analysis of the shells (methods run: r²SCAN) used 45 vCPU-minutes.", "Of these, the runs added for the analysis of the band edges (methods run: r²SCAN) used 46 vCPU-minutes.", "A calculation may also rest on runs that weren't added for it."]}}